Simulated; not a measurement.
{"subject": "a clean grain boundary", "material": "ZrN (rock salt)", "boundary": "Σ3 (110)/(114)[1-10] asymmetric tilt boundary", "method": "Plane-wave PAW DFT in our DFT code, at 0 K, without vibrations or spin–orbit coupling. The cell is a periodic bicrystal of 100 atoms, with two equivalent boundaries about 14 Å apart. r²SCAN relaxed its atoms (to 0.01 eV/Å, from a shaken start in place of the program's test for saddles) and its third vector, with the other two held at r²SCAN's bulk lattice. The boundary's energy is the bicrystal's excess over the perfect crystal, on the same k-points in the plane. The work of separation is the energy to part one boundary into two faces in the same repeat, so it has no plastic work and no larger reconstruction. The faces are as the cut leaves them, and may keep part of the boundary. r²SCAN relaxed the faces on a coarser mesh, and their energy is on the bicrystal's. The values in PBEsol and RPBE are single points on r²SCAN's structures, scaled evenly to each method's own bulk volume. The bicrystal's mesh has 80 k-points, a Gaussian smearing of 0.15 eV is extrapolated to none, and the smooth cutoff's middle is 510 eV in r²SCAN, 480 eV in PBEsol and 480 eV in RPBE. The search for lower electronic states was on for these energies.", "search": "Potentials only proposed the structures. 4,583 trials, many with annealing, varied the grains' slide and the boundary's number of atoms, in repeats of up to 2 coincidence cells, at the crystal's own composition. Most ran on the learned potential NEP89, and the learned potential PET-MAD ranked the best. The first two searches, which were independent, did not end on the same energy. r²SCAN relaxed 4 candidates, and this is the lowest that ended soundly, or the simplest within 0.003 J/m² plus 0.7% of it. The cut is the weakest that the potential found among 75 flat and wavy ones, with the two weakest compared in r²SCAN.", "lab_check": "Our energies of conducting compounds' boundaries have no lab check, as we found no usable measurement.", "our_tests": "These are of samples from all our crystals. Of 62 boundaries searched again, about three times as long and from other seeds, 4 fell by 3 to 5% in energy and no other by over 1%. In 30, grains 1.7 times as thick changed the energy by 1.3% on average (at most 6.5%), and the excess volume by 0.03 Å (10% of its mean). Relaxing 13 again, with no symmetry and the program's own tolerances and test for saddles, left 12 within 0.5%, while one grain of the other transformed. On six, VASP's r²SCAN was within 3% of our DFT code's in the work of separation, and in the energy within 4%, or 0.003 J/m² for a twin of 0.02.", "doubts": ["Its work of separation is an upper bound, as a larger repeat or a further search may find a weaker cut."], "geometry": {"disorientation_deg": 60.0, "lower_grain's_directions": {"x": "[1-10]", "y": "[00-1]"}, "r²SCAN_lattice_constants_A": [4.586, 4.586, 4.586], "in_series": ["the misorientation of the (111) twin, on other planes through [1-10], at 35.3° (the plane's inclination to (111))"]}, "boundary_energy_J_m2": {"r²SCAN": 1.294, "PBEsol": 1.586, "RPBE": 1.192}, "r²SCAN_plain_faces": {"about": "r²SCAN relaxed the perfect crystal's slab, 14 Å thick or more and in its smallest repeat, at the flat cut on this plane that the potential found weakest. Where the grains' planes differ, it's the mean of their two slabs. The work to those faces is the work of that cleaving less the boundary's energy.", "work_of_cleaving_the_perfect_crystal_J_m2": 4.88, "work_of_separation_to_those_faces_J_m2": 3.59}, "r²SCAN_form": {"about": "A bond joins unlike atoms within 2.87 Å, so any between like atoms go uncounted. An atom is disturbed if its nearest shells, of twelve or more atoms, lie, as a root mean square, over a tenth of the shortest bond from their places in either grain. A hole's radius is the distance from its middle to the nearest nucleus. Counts are for one boundary.", "excess_volume_A3_per_A2": 0.55, "repeat_in_coincidence_cells": 1, "repeat's_area_A2": 44.6, "the_boundary's_plane_is": "no mirror or glide plane", "disturbed_atoms_per_nm2": 49.3, "net_bonds_missing_per_nm2": 13.4, "bonds_cut_in_separation_per_nm2": 20.2, "shortest_distances_A": {"bicrystal": {"N–N": 2.81, "N–Zr": 2.12, "Zr–Zr": 3.08}, "bulk": {"N–N": 3.24, "N–Zr": 2.29, "Zr–Zr": 3.24}}, "roomiest_hole's_radius_A": {"bicrystal": 2.21, "bulk": 1.99}}, "r²SCAN_sites": {"about": "The 12 most disturbed of the boundary's unlike sites, and then the bulk's.", "columns": ["element", "height_over_the_boundary_A", "in_each_repeat", "bonds", "shortest_bond_A", "mean_bond_A", "voronoi_volume_A3", "bader_charge_e"], "rows": [["Zr", 0.35, 1, 4, 2.12, 2.26, 16.4, 1.62], ["N", 0.55, 1, 4, 2.12, 2.16, 14.5, -1.8], ["Zr", -1.14, 1, 6, 2.3, 2.35, 13.1, 1.73], ["Zr", 2.0, 1, 5, 2.3, 2.33, 15.2, 1.48], ["Zr", 0.44, 1, 6, 2.32, 2.34, 13.0, 1.74], ["N", -0.57, 1, 6, 2.23, 2.32, 12.3, -1.93], ["N", 0.38, 1, 6, 2.21, 2.31, 12.2, -1.91], ["Zr", -2.76, 1, 5, 2.26, 2.3, 14.2, 1.55], ["N", -2.92, 1, 4, 2.16, 2.19, 15.5, -1.78], ["Zr", -0.02, 1, 5, 2.16, 2.24, 13.8, 2.07], ["N", 3.28, 1, 5, 2.22, 2.25, 13.7, -1.89], ["N", -1.22, 1, 6, 2.25, 2.3, 12.1, -1.91], ["Zr", "bulk", null, 6, 2.29, 2.29, 12.1, 1.98], ["N", "bulk", null, 6, 2.29, 2.29, 12.1, -1.98]]}, "r²SCAN_other_forms": [{"repeat_in_coincidence_cells": 1, "boundary_energy_J_m2": 1.295, "excess_volume_A3_per_A2": 0.47}, {"repeat_in_coincidence_cells": 1, "boundary_energy_J_m2": 1.336, "excess_volume_A3_per_A2": 0.5}], "r²SCAN_structure": {"about": "The relaxed bicrystal, in Cartesian Å. One boundary lies at z = 14.06, and the other at about 0.", "cell": [[3.243, 0.0, 0.0], [0.0, 13.758, 0.0], [0.0, 2.814, 28.122]], "atoms": ["N 0.81 1.21 0.03", "Zr 0.81 12.48 0.05", "Zr 2.43 9.07 0.42", "N 0.81 7.49 0.98", "Zr 2.43 1.18 1.53", "Zr 2.43 5.85 1.54", "N 2.43 12.69 1.57", "N 2.43 3.49 1.62", "Zr 0.81 12.48 3.13", "Zr 0.81 8.06 3.16", "N 0.81 1.14 3.17", "Zr 0.81 3.48 3.19", "N 0.81 5.73 3.21", "N 0.81 10.33 3.33", "Zr 2.43 10.30 4.77", "N 2.43 12.59 4.77", "N 2.43 3.45 4.78", "Zr 2.43 5.76 4.78", "Zr 2.43 1.13 4.81", "N 2.43 8.05 4.82", "Zr 0.81 3.43 6.40", "N 0.81 1.14 6.41", "N 0.81 5.74 6.42", "Zr 0.81 8.04 6.42", "Zr 0.81 12.61 6.43", "N 0.81 10.32 6.44", "N 2.43 3.44 8.03", "Zr 2.43 1.15 8.03", "Zr 2.43 5.72 8.04", "N 2.43 8.02 8.05", "N 2.43 12.62 8.05", "Zr 2.43 10.33 8.06", "N 0.81 5.71 9.65", "Zr 0.81 12.62 9.66", "Zr 0.81 7.99 9.68", "N 0.81 10.31 9.69", "N 0.81 1.17 9.69", "Zr 0.81 3.46 9.70", "N 2.43 3.42 11.14", "N 2.43 8.03 11.26", "Zr 2.43 10.28 11.28", "N 2.43 12.61 11.30", "Zr 2.43 5.70 11.30", "Zr 2.43 1.28 11.34", "N 0.81 10.27 12.84", "N 0.81 14.82 12.90", "Zr 0.81 7.91 12.93", "Zr 0.81 12.58 12.93", "N 2.43 6.27 13.49", "Zr 0.81 4.69 14.04", "Zr 2.43 15.03 14.41", "N 2.43 12.55 14.44", "Zr 2.43 10.19 14.51", "N 2.43 3.38 14.61", "N 0.81 8.61 15.12", "Zr 2.43 7.07 15.57", "Zr 0.81 12.49 16.06", "N 0.81 5.54 16.10", "N 2.43 10.91 16.72", "Zr 2.43 3.99 16.75", "Zr 0.81 9.40 17.21", "N 0.81 2.59 17.34", "N 2.43 7.89 17.75", "Zr 2.43 14.82 17.78", "N 0.81 13.25 18.29", "Zr 0.81 6.35 18.34", "Zr 2.43 11.75 18.79", "N 2.43 4.83 18.88", "N 0.81 10.20 19.36", "Zr 0.81 3.33 19.46", "N 2.43 15.55 19.94", "Zr 2.43 8.65 19.96", "Zr 0.81 14.02 20.46", "N 0.81 7.13 20.48", "N 2.43 12.47 20.95", "Zr 2.43 5.62 21.04", "Zr 0.81 10.95 21.55", "N 0.81 4.10 21.64", "N 2.43 9.44 22.11", "Zr 2.43 2.55 22.13", "Zr 0.81 7.92 22.63", "N 0.81 14.78 22.65", "Zr 2.43 13.24 23.13", "N 2.43 6.37 23.23", "N 0.81 11.74 23.70", "Zr 0.81 4.82 23.80", "Zr 2.43 10.22 24.25", "N 2.43 3.32 24.30", "Zr 0.81 15.51 24.81", "N 0.81 8.68 24.83", "N 2.43 13.98 25.24", "Zr 2.43 7.17 25.38", "Zr 0.81 12.59 25.84", "N 0.81 5.66 25.87", "N 2.43 11.03 26.49", "Zr 2.43 4.08 26.52", "Zr 0.81 9.50 27.02", "N 2.43 7.97 27.46", "N 0.81 13.19 27.97", "Zr 0.81 6.38 28.08"]}, "notes_on_the_results": {"doubts": ["In r²SCAN and RPBE the cleaved cell is spin-polarised."]}, "run_times": ["search for the boundary's low forms, on the learned potential NEP89 (in LAMMPS) and the learned potential PET-MAD, 4 runs: 1,009 to 1,372 s each on 16 vCPUs (AMD EPYC, Intel Xeon).", "r²SCAN relaxation of the bulk, in our DFT code (2 atoms): 17 s on 16 vCPUs (AMD EPYC).", "r²SCAN relaxation of one form of the boundary, with single points of it and of the perfect crystal, in our DFT code, 3 runs (100 to 106 atoms): 656 to 1,655 s each on 16 vCPUs (Intel Xeon).", "r²SCAN relaxation of one form of the boundary, with single points of it and of the perfect crystal, in our DFT code (212 atoms): 2,109 s on 32 vCPUs (Intel Xeon).", "r²SCAN single points of the bicrystal and the perfect crystal, in our DFT code, 3 runs (100 to 106 atoms): 59 to 120 s each on one H100.", "search for the weakest cut, on the learned potential PET-MAD (100 atoms): 47 s on 16 vCPUs (Intel Xeon).", "r²SCAN relaxation and single point of the cleaved cell, in our DFT code, 3 runs (52 to 100 atoms): 47 to 181 s each on one H100.", "PBEsol relaxation of the bulk, in our DFT code (2 atoms): 16 s on 16 vCPUs (AMD EPYC).", "PBEsol single points of the bicrystal and the perfect crystal, in our DFT code (100 atoms): 49 s on one H100.", "PBEsol single point of the cleaved cell, in our DFT code (100 atoms): 46 s on one H100.", "RPBE relaxation of the bulk, in our DFT code (2 atoms): 15 s on 16 vCPUs (AMD EPYC).", "RPBE single points of the bicrystal and the perfect crystal, in our DFT code (100 atoms): 30 s on one H100.", "RPBE single point of the cleaved cell, in our DFT code (100 atoms): 35 s on one H100.", "search for the perfect crystal's weakest flat cut, on the learned potential PET-MAD (18 atoms): 27 s on 8 vCPUs (AMD EPYC).", "r²SCAN relaxation and single point of the cleaved cell, in our DFT code (18 atoms): 380 s on 8 vCPUs (AMD EPYC)."]}